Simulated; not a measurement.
{"material": "Pmmn TaNi₃(010) on F-43m ZnTe(110)", "family": "metals on semiconductors and insulators", "design": {"substrate": "ZnTe", "film": "TaNi3", "fit": 1}, "method": "One abrupt interface between two stoichiometric slabs in vacuum, at 0 K, with the film strained to the substrate. Indices are on the axes of each space group's standard setting. Each crystal was relaxed beforehand in r²SCAN+rVV10 in VASP. The learned potential PET-MAD ranked its faces and endings, and with D3 chose the arrangement, and but for magnetic metals and some other magnets set the film's thinning and inner displacements and each slab's far face, which DFT holds as they are. r²SCAN+rVV10 in our DFT code (PAW, 480 eV, dipole correction) relaxed up to 6 Å on each side of the interface, and the same atoms of each slab alone, for up to three pairs of endings. The values are those of the pair with the highest work of separation less the cost of its two cuts, which is the potential's less what the bare slabs gain in DFT. Band edges are those of the unstrained bulk crystals in HSE06, plus any spin–orbit shift from r²SCAN in VASP, lined up by the atoms' potentials in each slab's middle, and followed to the interface along any field there.", "check_against_measurements": {"summary": "The barriers were compared with published measurements on 249 pairs, whatever face was measured and with a pair's two barriers related by its measured gap, and were 0.45 eV off for electrons and 0.53 for holes (root mean square), with the largest misses on wide gaps. Their differences between two substrates under one metal beat predicting none, though for electrons only narrowly without the gaps of over 5 eV, but those between two metals on one substrate didn't: they were 0.44 eV off against 0.38, though 70% of those measured at 0.2 eV or more had the right sign. The works were compared with those of 62 pairs, mostly from liquid drops on ceramics or glass and then raised by 28% (the median by which the solid metals' calculated surface energies exceed their liquids' measured surface tensions), and were 0.76 J/m² too high on average, most of all on nitrides, SiC and diamond, and their differences were worse than predicting none (1.04 against 0.54 J/m²). The dipole is unchecked. Where two metals' barriers were calculated to differ by 0.65 eV or more, the measured difference was typically a third of that, so a ranking of metals is the calculation's, and may not hold in real contacts. The 25 electron barriers that were calculated at 0.6 eV or less, with 1.5 eV or more for holes, were 0.5 eV too low on average. About a fifth of the library was added after this comparison: most of its magnets, ordered alloys and semimetals, every crystal of over 24 atoms, and those with Pr, Nd or a noble gas. Eleven electron barriers with those metals, seven of them Cr's, were then 0.77 eV off, or 0.43 without Cr on BN, which was 2.2 eV too low. Three more were stopped unfinished.", "properties": {"electron barrier": {"bar": "missed, with an error in a change of substrate of 0.63 eV, against a bar of 0.40 and 1.31 for predicting no change", "least_change_taken_as_resolved": "0.65 eV"}, "hole barrier": {"bar": "missed, with an error in a change of substrate of 0.80 eV, against a bar of 0.40 and 1.71 for predicting no change", "least_change_taken_as_resolved": "0.8 eV"}}, "failed": {"a barrier's change between two metals on one substrate": "an error of 0.44 eV, against a bar of 0.40 and 0.38 for predicting no change", "work of separation": "an error in a change of 1.04 J/m², against a bar of 0.45 and 0.54 for predicting no change"}}, "known_limit": "Against measurements of liquid metals on crystals with a gap, this method's works of separation did worse than predicting no change. They are those of ideal, clean faces, and can be many times the measured ones, above all on diamond, SiC and nitrides. Our DFT code often warns that a k-mesh, which is shifted off Γ, lacks the crystal's symmetry. For 107 bulk crystals with that warning, the HSE06 gaps were within 0.1 eV of VASP's. Its effect on the slabs is untested.", "warnings": ["Nothing tests how far the two crystals would react in time, or whether this interface could be grown. Other faces, endings or oxygen contents can give very different values."], "substrate": {"formula": "ZnTe", "space_group": "F-43m", "lattice_lengths_A": [6.085, 6.085, 6.085], "face": "(110)", "cells_in_the_ending": 1, "outer_planes_before_relaxing": "ZnTe, ZnTe at 2.2 Å", "on_the_relaxed_bare_face": "each element's outermost atom lies at a depth of 0.0 Å for Te and 0.7 Å for Zn", "hse06_gap_eV": 2.03, "r2scan_rvv10_gap_without_spin_orbit_coupling_eV": 1.83, "spin_orbit_coupling_included": true, "bare_ionisation_energy_eV": 5.37, "bare_electron_affinity_eV": 3.34}, "film": {"formula": "TaNi3", "space_group": "Pmmn", "lattice_lengths_A": [4.198, 5.043, 4.493], "face": "(010)", "cells_in_the_ending": 1, "outer_planes_before_relaxing": "Ni₂, TaNi at 1.3 Å, Ni₂ at 2.5 Å", "on_the_relaxed_bare_face": "each element's outermost atom lies at a depth of 0.0 Å for Ni and 1.3 Å for Ta", "note": "The lattice lengths are the unstrained crystal's, and the bare levels the strained film's.", "bare_work_function_eV": 4.89}, "fit": "3 cells of TaNi₃(010) on 2 of ZnTe(110), with [001] along [1-10], in 52.4 Å² and 96 atoms; the film is strained by −3.4% and −4.2% in the plane and +3.8% along its normal", "values": {"electron_barrier_eV": 0.91, "hole_barrier_eV": 1.12, "work_of_separation_J_per_m2": 2.31, "shortest_distance_across_A": 2.38, "interface_dipole_eV": 0.64}, "standard_errors": {}, "definitions": {"electron_barrier_eV": "The substrate's conduction edge less the Fermi level.", "hole_barrier_eV": "The Fermi level less the substrate's valence edge.", "work_of_separation_J_per_m2": "The energy to part the interface into two relaxed slabs, with the film still strained.", "shortest_distance_across_A": "The shortest distance between an atom of the substrate and one of the film.", "interface_dipole_eV": "How far joining raises the film's levels against the substrate's, from where a common vacuum level puts them."}, "search": ["the learned potential PET-MAD, with D3's dispersion, relaxed 30 placings of 3 pairs of endings, and has a work of separation of 2.32 J/m² for this one", "ZnTe ends, before relaxing and in one cell of its face, in ZnTe, ZnTe at 2.2 Å", "TaNi₃ ends, before relaxing and in one cell of its face, in Ni₂, TaNi at 1.3 Å, Ni₂ at 2.5 Å"], "other_endings": ["in the same DFT with TaNi₃ ending in TaNi, Ni₂ at 1.3 Å, TaNi at 2.5 Å, which ranks 0.36 J/m² behind: electron barrier 0.84 eV, hole barrier 1.19 eV, dipole −0.29 eV and work of separation 1.95 J/m², with a bare work function of 3.89 eV for TaNi₃ and Ni–Zn nearest across (its joined cell's furthest atom, of Zn, moved 1.29 Å; less sure, for a rearranged joined cell)", "in the same DFT with TaNi₃ ending in Ni, TaNi at 1.3 Å, Ni₂ at 2.5 Å (the cut goes through a plane of Ni₂, and leaves it partly filled, with Ni), which ranks 0.55 J/m² behind: electron barrier 1.15 eV, hole barrier 0.88 eV, dipole +0.08 eV and work of separation 2.04 J/m², with a bare work function of 4.57 eV for TaNi₃ and Ni–Zn nearest across (its joined cell's furthest atom, of Te, moved 1.32 Å; less sure, for a rearranged joined cell)"], "bonding": "shortest distance across 2.38 Å (Ni–Zn, the film's atom first); contacts within 1.17 times their covalent radii and 0.7 Å of both atoms' shortest: Ni–Zn 17.2 per nm² at 2.38–2.65 Å, Ni–Te 17.2 per nm² at 2.47–3.00 Å, Ta–Zn 1.9 per nm² at 2.76 Å, Ta–Te 1.9 per nm² at 2.95 Å", "structure": {"cell_A": [[4.303, 0.0, 0.0], [0.0, 12.171, 0.0], [0.0, 0.0, 44.8]], "symbols": "Zn Te Zn Te Zn Te Zn Te Zn Te Zn Te Zn Te Zn Te Zn Te Zn Te Zn Te Zn Te Zn Te Zn Te Zn Te Zn Te Zn Te Zn Te Ta Ni Ni Ni Ta Ni Ni Ni Ta Ni Ni Ni Ta Ni Ni Ni Ta Ni Ni Ni Ta Ni Ni Ni Ta Ni Ni Ni Ta Ni Ni Ni Ta Ni Ni Ni Ta Ni Ni Ni Ta Ni Ni Ni Ta Ni Ni Ni Ta Ni Ni Ni Ta Ni Ni Ni Ta Ni Ni Ni", "substrate_atoms": 36, "positions_from_the_learned_potential_A": [[4.3, 11.7, 7.78], [2.15, 4.4, 7.06], [2.15, 3.06, 9.32], [4.3, 1.53, 9.42], [0.0, 6.07, 11.57], [2.15, 4.55, 11.53], [2.15, 3.04, 13.69], [0.0, 1.52, 13.69], [0.0, 0.0, 15.84], [2.15, 4.56, 15.84], [2.15, 3.04, 17.99], [0.0, 1.52, 17.99], [4.26, 0.02, 20.13], [2.18, 4.56, 20.16], [2.01, 2.97, 22.2], [4.19, 1.47, 22.34], [0.61, 0.62, 24.81], [1.05, 4.39, 24.47], [4.3, 5.62, 7.78], [2.15, 10.49, 7.06], [2.15, 9.14, 9.32], [4.3, 7.61, 9.42], [0.0, 12.16, 11.57], [2.15, 10.63, 11.53], [2.15, 9.13, 13.69], [0.0, 7.61, 13.69], [0.0, 6.09, 15.84], [2.15, 10.65, 15.84], [2.15, 9.13, 17.99], [0.0, 7.61, 17.99], [0.04, 6.07, 20.1], [2.11, 10.68, 20.14], [2.29, 9.1, 22.18], [0.12, 7.58, 22.25], [3.54, 6.8, 24.64], [3.2, 10.44, 24.43], [3.53, 6.5, 37.67], [0.66, 4.47, 37.74], [1.34, 6.49, 36.5], [2.73, 4.47, 36.48], [0.58, 4.47, 35.19], [3.4, 6.5, 35.19], [2.75, 4.47, 33.88], [1.34, 6.5, 33.85], [3.5, 6.5, 32.56], [0.7, 4.47, 32.56], [1.34, 6.5, 31.27], [2.76, 4.46, 31.25], [0.61, 4.46, 29.93], [3.4, 6.49, 29.97], [2.8, 4.46, 28.67], [1.35, 6.5, 28.65], [3.51, 6.5, 27.39], [0.8, 4.48, 27.34], [1.39, 6.45, 26.01], [3.11, 4.49, 25.9], [3.53, 10.55, 37.67], [0.66, 8.52, 37.74], [1.34, 10.55, 36.5], [2.73, 8.52, 36.48], [0.58, 8.52, 35.19], [3.4, 10.55, 35.19], [2.75, 8.52, 33.88], [1.34, 10.55, 33.85], [3.5, 10.55, 32.56], [0.7, 8.52, 32.56], [1.32, 10.55, 31.26], [2.75, 8.52, 31.24], [0.58, 8.53, 29.93], [3.36, 10.55, 29.95], [2.74, 8.52, 28.68], [1.28, 10.55, 28.61], [3.41, 10.55, 27.36], [0.71, 8.49, 27.28], [1.19, 10.55, 26.01], [2.77, 8.53, 26.08], [3.53, 2.44, 37.67], [0.66, 0.41, 37.74], [1.34, 2.44, 36.5], [2.73, 0.41, 36.48], [0.58, 0.41, 35.19], [3.4, 2.44, 35.19], [2.75, 0.41, 33.88], [1.34, 2.44, 33.85], [3.5, 2.44, 32.56], [0.7, 0.41, 32.56], [1.34, 2.44, 31.27], [2.75, 0.41, 31.24], [0.58, 0.41, 29.93], [3.4, 2.44, 29.95], [2.74, 0.41, 28.67], [1.35, 2.44, 28.65], [3.51, 2.43, 27.35], [0.69, 0.44, 27.29], [1.38, 2.51, 26.08], [2.76, 0.39, 26.01]], "relaxed_positions_A": [[4.3, 11.7, 7.78], [2.15, 4.4, 7.06], [2.15, 3.06, 9.32], [4.3, 1.53, 9.42], [0.0, 6.07, 11.57], [2.15, 4.55, 11.53], [2.15, 3.04, 13.69], [0.0, 1.52, 13.69], [0.0, 0.0, 15.84], [2.15, 4.56, 15.84], [2.15, 3.04, 17.99], [0.0, 1.52, 17.99], [4.25, 0.0, 20.14], [2.19, 4.56, 20.14], [2.03, 2.94, 22.19], [4.21, 1.44, 22.33], [0.56, 0.7, 24.85], [1.18, 4.39, 24.42], [4.3, 5.62, 7.78], [2.15, 10.49, 7.06], [2.15, 9.14, 9.32], [4.3, 7.61, 9.42], [0.0, 12.16, 11.57], [2.15, 10.63, 11.53], [2.15, 9.13, 13.69], [0.0, 7.61, 13.69], [0.0, 6.09, 15.84], [2.15, 10.65, 15.84], [2.15, 9.13, 17.99], [0.0, 7.61, 17.99], [0.04, 6.06, 20.12], [2.1, 10.67, 20.12], [2.26, 9.09, 22.2], [0.08, 7.58, 22.25], [3.59, 6.84, 24.66], [3.16, 10.44, 24.44], [3.53, 6.5, 37.74], [0.66, 4.47, 37.81], [1.34, 6.5, 36.56], [2.73, 4.47, 36.55], [0.58, 4.47, 35.25], [3.4, 6.5, 35.25], [2.75, 4.47, 33.94], [1.34, 6.5, 33.91], [3.51, 6.5, 32.62], [0.7, 4.47, 32.62], [1.34, 6.51, 31.32], [2.77, 4.47, 31.31], [0.61, 4.47, 29.99], [3.41, 6.5, 30.01], [2.8, 4.47, 28.74], [1.36, 6.51, 28.7], [3.52, 6.48, 27.4], [0.84, 4.49, 27.41], [1.41, 6.39, 26.01], [3.26, 4.48, 25.81], [3.53, 10.56, 37.74], [0.66, 8.53, 37.81], [1.34, 10.56, 36.56], [2.73, 8.53, 36.55], [0.58, 8.53, 35.25], [3.4, 10.56, 35.25], [2.75, 8.53, 33.94], [1.34, 10.56, 33.91], [3.51, 10.56, 32.62], [0.7, 8.53, 32.62], [1.32, 10.56, 31.32], [2.75, 8.53, 31.29], [0.57, 8.54, 29.97], [3.35, 10.56, 29.98], [2.74, 8.53, 28.7], [1.27, 10.56, 28.63], [3.4, 10.58, 27.38], [0.71, 8.49, 27.31], [1.15, 10.56, 25.99], [2.75, 8.54, 26.1], [3.53, 2.44, 37.74], [0.66, 0.42, 37.81], [1.34, 2.44, 36.56], [2.73, 0.42, 36.55], [0.58, 0.42, 35.25], [3.4, 2.44, 35.25], [2.75, 0.42, 33.94], [1.34, 2.44, 33.91], [3.51, 2.44, 32.62], [0.7, 0.42, 32.62], [1.33, 2.44, 31.32], [2.75, 0.41, 31.29], [0.56, 0.41, 29.98], [3.39, 2.45, 30.0], [2.73, 0.42, 28.7], [1.33, 2.44, 28.7], [3.47, 2.46, 27.37], [0.68, 0.46, 27.32], [1.34, 2.58, 26.09], [2.73, 0.41, 26.02]], "largest_force_eV_per_A": 0.041}, "run_times": ["structure search with the learned potential PET-MAD and D3 (96 atoms): 232 s on 16 vCPUs (AMD EPYC).", "r²SCAN+rVV10 potentials and edges of a bulk crystal in our DFT code (2 atoms): 4 s on 16 vCPUs (AMD EPYC).", "HSE06 band edges of a bulk crystal in our DFT code (2 atoms): 26 s on 16 vCPUs (Intel Xeon).", "r²SCAN+rVV10 relaxation of a slab in our DFT code, 7 runs (36 to 96 atoms): 35 to 577 s each on 16 vCPUs (Intel Xeon).", "r²SCAN+rVV10 single point of a slab in our DFT code, 7 runs (36 to 96 atoms): 110 to 775 s each on 16 vCPUs (Intel Xeon)."]}